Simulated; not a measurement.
{"material": "Fm-3m Na₂Te(111) on R-3c Ga₂O₃(0001)", "family": "junctions of semiconductors and insulators", "design": {"substrate": "Ga2O3 R-3c", "film": "Na2Te", "fit": 1}, "method": "One abrupt interface between two stoichiometric slabs in vacuum, at 0 K, with the film strained to the substrate. Indices are on the axes of each space group's standard setting. Each crystal was relaxed beforehand in r²SCAN+rVV10 in VASP. The learned potential PET-MAD ranked its faces and endings, and with D3 chose the arrangement, and but for magnetic metals and some other magnets set the film's thinning and inner displacements and each slab's far face, which DFT holds as they are. r²SCAN+rVV10 in our DFT code (PAW, 480 eV, dipole correction) relaxed up to 6 Å on each side of the interface, and the same atoms of each slab alone, for up to three pairs of endings. The values are those of the pair with the highest work of separation less the cost of its two cuts, which is the potential's less what the bare slabs gain in DFT. Band edges are those of the unstrained bulk crystals in HSE06, plus any spin–orbit shift from r²SCAN in VASP, lined up by the atoms' potentials in each slab's middle, and followed to the interface along any field there.", "check_against_measurements": {"summary": "The valence offsets were compared with published measurements on 103 pairs, whatever face was measured, and the conduction offsets on 40, many of them derived from measured gaps. They were 0.91 and 0.93 eV off (root mean square). Half of the valence offsets were within 0.38 eV, but 19 missed by over 1 eV, and the worst by 3.9 eV. Sorted afterwards, those with a face that is said to be made neutral by a partly filled plane, or with a warning of a field, did no better than predicting no change, and those with a gap of over 6 eV were about 1.2 eV off. The work and the dipole are unchecked. About a fifth of the library was added after this comparison: most of its magnets, ordered alloys and semimetals, every crystal of over 24 atoms, and those with Pr, Nd or a noble gas.", "properties": {"valence offset": {"bar": "missed, with a mean error in a change of 0.92 eV, against a bar of 0.35 and 1.76 for predicting no change", "least_change_taken_as_resolved": "0.95 eV"}, "conduction offset": {"bar": "missed, with a mean error in a change of 0.70 eV, against a bar of 0.35 and 1.42 for predicting no change", "least_change_taken_as_resolved": "0.95 eV"}}}, "known_limit": "Our DFT code often warns that a k-mesh, which is shifted off Γ, lacks the crystal's symmetry. For 107 bulk crystals with that warning, the HSE06 gaps were within 0.1 eV of VASP's. Its effect on the slabs is untested.", "warnings": ["Nothing tests how far the two crystals would react in time, or whether this interface could be grown. Other faces, endings or oxygen contents can give very different values."], "substrate": {"formula": "Ga2O3", "space_group": "R-3c", "lattice_lengths_A": [4.985, 4.985, 13.421], "face": "(0001)", "cells_in_the_ending": 1, "outer_planes_before_relaxing": "Ga, O₃ at 0.8 Å, Ga at 1.6 Å, Ga at 2.2 Å", "on_the_relaxed_bare_face": "each element's outermost atom lies at a depth of 0.0 Å for Ga and 0.1 Å for O", "hse06_gap_eV": 4.63, "r2scan_rvv10_gap_without_spin_orbit_coupling_eV": 3.53, "spin_orbit_coupling_included": true, "bare_ionisation_energy_eV": 7.94, "bare_electron_affinity_eV": 3.31}, "film": {"formula": "Na2Te", "space_group": "Fm-3m", "lattice_lengths_A": [7.223, 7.223, 7.223], "face": "(111)", "cells_in_the_ending": 1, "outer_planes_before_relaxing": "Na, Te at 1.0 Å, Na at 2.1 Å", "on_the_relaxed_bare_face": "each element's outermost atom lies at a depth of 0.0 Å for Na and 0.9 Å for Te", "note": "The lattice lengths are the unstrained crystal's, and the bare levels the strained film's.", "hse06_gap_eV": 2.72, "r2scan_rvv10_gap_without_spin_orbit_coupling_eV": 2.66, "spin_orbit_coupling_included": true, "bare_ionisation_energy_eV": 4.13, "bare_electron_affinity_eV": 1.41}, "fit": "1 cell of Na₂Te(111) on 1 of Ga₂O₃(0001), with [01-1] along [1-210], in 21.5 Å² and 55 atoms; the film is strained by −2.4% and −2.4% in the plane and +1.7% along its normal", "values": {"valence_offset_eV": 1.17, "conduction_offset_eV": -0.74, "work_of_separation_J_per_m2": 1.57, "shortest_distance_across_A": 2.32, "interface_dipole_eV": -2.64, "alignment": "straddling (type I), with the lower conduction edge in Na₂Te and the higher valence edge in Na₂Te"}, "standard_errors": {}, "definitions": {"valence_offset_eV": "The film's valence edge less the substrate's.", "conduction_offset_eV": "The film's conduction edge less the substrate's.", "work_of_separation_J_per_m2": "The energy to part the interface into two relaxed slabs, with the film still strained.", "shortest_distance_across_A": "The shortest distance between an atom of the substrate and one of the film.", "interface_dipole_eV": "How far joining raises the film's levels against the substrate's, from where a common vacuum level puts them."}, "search": ["the learned potential PET-MAD, with D3's dispersion, relaxed 32 placings, and has a work of separation of 1.61 J/m² for this one", "Ga₂O₃ ends, before relaxing and in one cell of its face, in Ga, O₃ at 0.8 Å, Ga at 1.6 Å, Ga at 2.2 Å", "Na₂Te ends, before relaxing and in one cell of its face, in Na, Te at 1.0 Å, Na at 2.1 Å"], "other_endings": [], "bonding": "shortest distance across 2.32 Å (Na–O, the film's atom first); contacts within 1.17 times their covalent radii and 0.7 Å of both atoms' shortest: Na–O 13.9 per nm² at 2.32 Å, Te–Ga 4.6 per nm² at 2.70 Å", "structure": {"cell_A": [[4.985, 0.0, 0.0], [-2.493, 4.318, 0.0], [0.0, 0.0, 50.4]], "symbols": "Ga O O O Ga Ga O O O Ga Ga O O O Ga Ga O O O Ga Ga O O O Ga Ga O O O Ga Ga O O O Ga Ga O O O Ga Na Te Na Na Te Na Na Te Na Na Te Na Na Te Na", "substrate_atoms": 40, "positions_from_the_learned_potential_A": [[-0.0, 2.88, 6.81], [1.77, 2.94, 6.95], [1.55, 0.06, 6.95], [4.15, 1.32, 6.95], [2.49, 1.44, 7.84], [4.98, 0.0, 8.19], [3.26, 2.78, 9.19], [0.95, 1.43, 9.19], [3.27, 0.11, 9.19], [-0.0, 2.88, 10.04], [2.49, 1.44, 10.6], [-0.76, 1.57, 11.44], [1.51, 2.88, 11.44], [-0.76, 4.19, 11.44], [2.49, 4.32, 12.26], [-0.0, 2.88, 12.85], [0.76, 1.31, 13.67], [0.98, 4.32, 13.67], [3.25, 3.01, 13.67], [2.49, 1.44, 14.5], [2.49, 4.32, 15.09], [1.74, 0.13, 15.91], [4.01, 1.44, 15.91], [1.74, 2.75, 15.91], [-0.0, 2.88, 16.73], [2.49, 1.44, 17.32], [0.76, 4.19, 18.15], [-1.51, 2.88, 18.15], [0.76, 1.57, 18.15], [0.0, 0.0, 18.96], [0.0, 2.88, 19.55], [1.74, 2.99, 20.39], [1.53, 0.01, 20.39], [4.21, 1.32, 20.39], [2.49, 1.44, 21.31], [0.0, 0.0, 21.74], [3.22, 2.81, 22.63], [0.95, 1.39, 22.64], [3.31, 0.12, 22.63], [0.0, 2.88, 23.08], [2.5, 1.45, 43.59], [0.01, 0.01, 42.64], [0.01, 2.89, 41.5], [-2.48, 4.32, 39.46], [0.01, 2.88, 38.37], [2.5, 1.44, 37.28], [0.01, 2.88, 35.22], [2.5, 1.44, 34.13], [0.01, 0.0, 33.04], [2.5, 1.44, 30.98], [0.01, 0.0, 29.89], [0.01, 2.88, 28.87], [-2.49, 4.32, 26.72], [0.0, 2.88, 25.78], [2.49, 1.44, 24.34]], "relaxed_positions_A": [[-0.0, 2.88, 6.81], [1.77, 2.94, 6.95], [1.55, 0.06, 6.95], [4.15, 1.32, 6.95], [2.49, 1.44, 7.84], [4.98, 0.0, 8.19], [3.26, 2.78, 9.19], [0.95, 1.43, 9.19], [3.27, 0.11, 9.19], [-0.0, 2.88, 10.04], [2.49, 1.44, 10.6], [-0.76, 1.57, 11.44], [1.51, 2.88, 11.44], [-0.76, 4.19, 11.44], [2.49, 4.32, 12.26], [0.0, 2.88, 12.85], [0.76, 1.31, 13.67], [0.98, 4.32, 13.67], [3.25, 3.01, 13.67], [2.49, 1.44, 14.5], [2.49, 4.32, 15.09], [1.74, 0.13, 15.91], [4.01, 1.44, 15.91], [1.74, 2.75, 15.91], [0.0, 2.88, 16.73], [2.49, 1.44, 17.32], [0.76, 4.19, 18.14], [-1.51, 2.88, 18.14], [0.75, 1.57, 18.14], [0.0, -0.0, 18.95], [0.0, 2.88, 19.55], [1.74, 2.99, 20.38], [1.53, 0.01, 20.38], [4.21, 1.32, 20.38], [2.49, 1.44, 21.31], [0.0, -0.0, 21.72], [3.22, 2.81, 22.62], [0.94, 1.39, 22.62], [3.31, 0.12, 22.62], [0.0, 2.88, 23.08], [2.5, 1.45, 43.64], [0.01, 0.01, 42.69], [0.0, 2.89, 41.55], [-2.49, 4.31, 39.51], [0.01, 2.88, 38.42], [2.5, 1.44, 37.33], [0.01, 2.88, 35.27], [2.5, 1.44, 34.18], [0.01, 0.0, 33.09], [2.5, 1.44, 31.02], [0.01, 0.0, 29.94], [0.01, 2.88, 28.89], [-2.49, 4.32, 26.74], [0.0, 2.88, 25.78], [2.49, 1.44, 24.34]], "largest_force_eV_per_A": 0.053}, "run_times": ["structure search with the learned potential PET-MAD and D3 (55 atoms): 146 s on 16 vCPUs (AMD EPYC).", "r²SCAN+rVV10 potentials and edges of a bulk crystal in our DFT code, 2 runs (3 to 10 atoms): 5 s each on 16 vCPUs (AMD EPYC).", "HSE06 band edges of a bulk crystal in our DFT code, 2 runs (3 to 10 atoms): 6 to 7 s each on 16 vCPUs (AMD EPYC).", "r²SCAN+rVV10 relaxation of a slab in our DFT code, 3 runs (15 to 55 atoms): 20 to 65 s each on 16 vCPUs (AMD EPYC, Intel Xeon).", "r²SCAN+rVV10 single point of a slab in our DFT code, 3 runs (15 to 55 atoms): 17 to 65 s each on 16 vCPUs (AMD EPYC)."]}